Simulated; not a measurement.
{"series": "Pd2Si (Fe2P type) with any excess held in solution", "what_changes": "the composition", "about": "These values are gathered from the members' own records, and the series may have further members that aren't given here. A pair of members is compared in the methods that have both. The methods disagree on it if two put it in opposite orders, each by more than any stated margin, and it's otherwise too close to tell if one is within that margin. Signs are counted likewise. A percentage is null where the mean size is within the margin. Agreement between methods doesn't show that they're right.", "quantities": [{"quantity": "the activation energy for carrying Pd through the bulk, in the direction where it's least, in eV", "methods_and_checks": ["Plane-wave DFT, on the structures of each member's meta-GGA, which began from a learned potential's search. PBEsol and RPBE are single points. An activation energy is the slope of the net transport's Arrhenius plot at 300 °C, with dilute defects in equilibrium, and includes their formation. In a compound a tracer's can be lower. This method missed its lab check. The main method differed from the measured values of 12 energies of vacancies' formation and migration by 12% on average; 5 elements' activation energies of self-diffusion by 3% on average; 5 elements' diffusion coefficients at high temperatures by a factor of 6.9 on average (all too low); 7 tracers' activation energies in compounds by 27% on average (5 too high); and 4 tracers' diffusion coefficients in compounds by a factor of 110 on average (all too low). Those are in Al, Co, Cu, Mo, MoSi2, Ni2Si, Ni3Al, NiAl, TiAl and W, and we found no firm value for Ru, Rh or Ir. Only the compounds' tracers were outside our limits. Compounds were taken as exactly stoichiometric, though a slight excess of one element can move their energies by more than these misses."], "members": [{"member": "0.2 at.% more Si", "note": "For the Pd vacancy: One of its main hops, in some method, has a prefactor that is about a hundredfold or more from our hops' median. We haven't tested whether the harmonic approximation holds there, so what it carries may be far off. For the Si antisite with a vacancy: The potential's search left paths untried or unsettled that might be lower. Its lowest form, or one on its route, disturbs atoms half a cell apart, and so feels its own image. A larger cell could change its energies by more than in our tests. From r²SCAN with 108 sites to r²SCAN with the 144 that are used, its barrier along c goes from 1.28 to 1.01 eV. That may come from the cell, or from a form or route that one search missed. For the Pd interstitial: One of its main hops, in some method, has a prefactor that is about a hundredfold or more from our hops' median. We haven't tested whether the harmonic approximation holds there, so what it carries may be far off. For the Si interstitial: The potential's search left paths untried or unsettled that might be lower in the basal plane. One of its main hops, in some method, has a prefactor that is about a hundredfold or more from our hops' median. We haven't tested whether the harmonic approximation holds there, so what it carries may be far off. The crystal distorts easily: one vacancy or antisite can shift half of the bulk cell's atoms by about 0.08 Å or more, so its defects' energies and entropies may depend on the cell more than most crystals' do. The perfect crystal is close to unstable: its cell's softest vibration, of 0.4 THz, goes to 0.8i THz when its lengths grow by 1%. So its harmonic entropies and prefactors, and the numbers of defects and rates that rest on them, may be off tenfold or more.", "r²SCAN": 1.28, "PBEsol": 1.45, "RPBE": 1.15}, {"member": "stoichiometric", "note": "For the Pd vacancy: One of its main hops, in some method, has a prefactor that is about a hundredfold or more from our hops' median. We haven't tested whether the harmonic approximation holds there, so what it carries may be far off. For the divacancy: The potential's search left paths untried or unsettled that might be lower in the basal plane. Its lowest form, or one on its route, disturbs atoms half a cell apart, and so feels its own image. A larger cell could change its energies by more than in our tests. No wider cell was run, for its cost. One of its main hops, in some method, has a prefactor that is about a hundredfold or more from our hops' median. We haven't tested whether the harmonic approximation holds there, so what it carries may be far off. For the Pd interstitial: One of its main hops, in some method, has a prefactor that is about a hundredfold or more from our hops' median. We haven't tested whether the harmonic approximation holds there, so what it carries may be far off. For the Si interstitial: The potential's search left paths untried or unsettled that might be lower in the basal plane. One of its main hops, in some method, has a prefactor that is about a hundredfold or more from our hops' median. We haven't tested whether the harmonic approximation holds there, so what it carries may be far off. The crystal distorts easily: one vacancy or antisite can shift half of the bulk cell's atoms by about 0.08 Å or more, so its defects' energies and entropies may depend on the cell more than most crystals' do. The perfect crystal is close to unstable: its cell's softest vibration, of 0.4 THz, goes to 0.8i THz when its lengths grow by 1%. So its harmonic entropies and prefactors, and the numbers of defects and rates that rest on them, may be off tenfold or more.", "r²SCAN": 0.97, "PBEsol": 1.09, "RPBE": 0.88}, {"member": "0.2 at.% more Pd", "note": "For the Si vacancy: The potential's search left paths untried or unsettled that might be lower in the basal plane. One of its main hops, in some method, has a prefactor that is about a hundredfold or more from our hops' median. We haven't tested whether the harmonic approximation holds there, so what it carries may be far off. For the Pd antisite with a vacancy: The potential's search left paths untried or unsettled that might be lower in the basal plane. From r²SCAN with 135 sites to r²SCAN with the 216 that are used, its barrier in the basal plane goes from 3.19 to 1.81 eV and its barrier along c goes from 3.23 to 0.33 eV. That may come from the cell, or from a form or route that one search missed. One of its main hops, in some method, has a prefactor that is about a hundredfold or more from our hops' median. We haven't tested whether the harmonic approximation holds there, so what it carries may be far off. For the Pd interstitial: One of its main hops, in some method, has a prefactor that is about a hundredfold or more from our hops' median. We haven't tested whether the harmonic approximation holds there, so what it carries may be far off. The crystal distorts easily: one vacancy or antisite can shift half of the bulk cell's atoms by about 0.08 Å or more, so its defects' energies and entropies may depend on the cell more than most crystals' do. The perfect crystal is close to unstable: its cell's softest vibration, of 0.4 THz, goes to 0.8i THz when its lengths grow by 1%. So its harmonic entropies and prefactors, and the numbers of defects and rates that rest on them, may be off tenfold or more.", "r²SCAN": 0.43, "PBEsol": 0.5, "RPBE": 0.37}], "agreement": {"margin": 0.05, "all methods": {"on_each_member's_sign": {"agree": 3, "disagree": 0}, "on_each_pair's_order": {"agree": 3, "disagree": 0}}, "PBEsol against r²SCAN": {"on_each_member's_sign": {"agree": 3, "disagree": 0}, "on_each_pair's_order": {"agree": 3, "disagree": 0}, "mean_difference": 0.12, "mean_absolute_difference_as_percent_of_the_mean_size": 13.4, "mean_absolute_difference_in_changes_between_members_as_percent_of_their_mean_size": 11.8}, "RPBE against r²SCAN": {"on_each_member's_sign": {"agree": 3, "disagree": 0}, "on_each_pair's_order": {"agree": 3, "disagree": 0}, "mean_difference": -0.0933, "mean_absolute_difference_as_percent_of_the_mean_size": 10.4, "mean_absolute_difference_in_changes_between_members_as_percent_of_their_mean_size": 8.2}}}, {"quantity": "the activation energy for carrying Si through the bulk, in the direction where it's least, in eV", "methods_and_checks": ["Plane-wave DFT, on the structures of each member's meta-GGA, which began from a learned potential's search. PBEsol and RPBE are single points. An activation energy is the slope of the net transport's Arrhenius plot at 300 °C, with dilute defects in equilibrium, and includes their formation. In a compound a tracer's can be lower. This method missed its lab check. The main method differed from the measured values of 12 energies of vacancies' formation and migration by 12% on average; 5 elements' activation energies of self-diffusion by 3% on average; 5 elements' diffusion coefficients at high temperatures by a factor of 6.9 on average (all too low); 7 tracers' activation energies in compounds by 27% on average (5 too high); and 4 tracers' diffusion coefficients in compounds by a factor of 110 on average (all too low). Those are in Al, Co, Cu, Mo, MoSi2, Ni2Si, Ni3Al, NiAl, TiAl and W, and we found no firm value for Ru, Rh or Ir. Only the compounds' tracers were outside our limits. Compounds were taken as exactly stoichiometric, though a slight excess of one element can move their energies by more than these misses."], "members": [{"member": "0.2 at.% more Si", "note": "For the Pd vacancy: One of its main hops, in some method, has a prefactor that is about a hundredfold or more from our hops' median. We haven't tested whether the harmonic approximation holds there, so what it carries may be far off. For the Si antisite with a vacancy: The potential's search left paths untried or unsettled that might be lower. Its lowest form, or one on its route, disturbs atoms half a cell apart, and so feels its own image. A larger cell could change its energies by more than in our tests. From r²SCAN with 108 sites to r²SCAN with the 144 that are used, its barrier along c goes from 1.28 to 1.01 eV. That may come from the cell, or from a form or route that one search missed. For the Pd interstitial: One of its main hops, in some method, has a prefactor that is about a hundredfold or more from our hops' median. We haven't tested whether the harmonic approximation holds there, so what it carries may be far off. For the Si interstitial: The potential's search left paths untried or unsettled that might be lower in the basal plane. One of its main hops, in some method, has a prefactor that is about a hundredfold or more from our hops' median. We haven't tested whether the harmonic approximation holds there, so what it carries may be far off. The crystal distorts easily: one vacancy or antisite can shift half of the bulk cell's atoms by about 0.08 Å or more, so its defects' energies and entropies may depend on the cell more than most crystals' do. The perfect crystal is close to unstable: its cell's softest vibration, of 0.4 THz, goes to 0.8i THz when its lengths grow by 1%. So its harmonic entropies and prefactors, and the numbers of defects and rates that rest on them, may be off tenfold or more.", "r²SCAN": 0.0, "PBEsol": 0.0, "RPBE": 0.0}, {"member": "stoichiometric", "note": "For the Pd vacancy: One of its main hops, in some method, has a prefactor that is about a hundredfold or more from our hops' median. We haven't tested whether the harmonic approximation holds there, so what it carries may be far off. For the divacancy: The potential's search left paths untried or unsettled that might be lower in the basal plane. Its lowest form, or one on its route, disturbs atoms half a cell apart, and so feels its own image. A larger cell could change its energies by more than in our tests. No wider cell was run, for its cost. One of its main hops, in some method, has a prefactor that is about a hundredfold or more from our hops' median. We haven't tested whether the harmonic approximation holds there, so what it carries may be far off. For the Pd interstitial: One of its main hops, in some method, has a prefactor that is about a hundredfold or more from our hops' median. We haven't tested whether the harmonic approximation holds there, so what it carries may be far off. For the Si interstitial: The potential's search left paths untried or unsettled that might be lower in the basal plane. One of its main hops, in some method, has a prefactor that is about a hundredfold or more from our hops' median. We haven't tested whether the harmonic approximation holds there, so what it carries may be far off. The crystal distorts easily: one vacancy or antisite can shift half of the bulk cell's atoms by about 0.08 Å or more, so its defects' energies and entropies may depend on the cell more than most crystals' do. The perfect crystal is close to unstable: its cell's softest vibration, of 0.4 THz, goes to 0.8i THz when its lengths grow by 1%. So its harmonic entropies and prefactors, and the numbers of defects and rates that rest on them, may be off tenfold or more.", "r²SCAN": 0.5, "PBEsol": 0.71, "RPBE": 0.43}, {"member": "0.2 at.% more Pd", "note": "For the Si vacancy: The potential's search left paths untried or unsettled that might be lower in the basal plane. One of its main hops, in some method, has a prefactor that is about a hundredfold or more from our hops' median. We haven't tested whether the harmonic approximation holds there, so what it carries may be far off. For the Pd antisite with a vacancy: The potential's search left paths untried or unsettled that might be lower in the basal plane. From r²SCAN with 135 sites to r²SCAN with the 216 that are used, its barrier in the basal plane goes from 3.19 to 1.81 eV and its barrier along c goes from 3.23 to 0.33 eV. That may come from the cell, or from a form or route that one search missed. One of its main hops, in some method, has a prefactor that is about a hundredfold or more from our hops' median. We haven't tested whether the harmonic approximation holds there, so what it carries may be far off. For the Pd interstitial: One of its main hops, in some method, has a prefactor that is about a hundredfold or more from our hops' median. We haven't tested whether the harmonic approximation holds there, so what it carries may be far off. The crystal distorts easily: one vacancy or antisite can shift half of the bulk cell's atoms by about 0.08 Å or more, so its defects' energies and entropies may depend on the cell more than most crystals' do. The perfect crystal is close to unstable: its cell's softest vibration, of 0.4 THz, goes to 0.8i THz when its lengths grow by 1%. So its harmonic entropies and prefactors, and the numbers of defects and rates that rest on them, may be off tenfold or more.", "r²SCAN": 0.41, "PBEsol": 0.64, "RPBE": 0.34}], "agreement": {"margin": 0.05, "all methods": {"on_each_member's_sign": {"agree": 2, "disagree": 0, "too_close_to_tell": 1}, "on_each_pair's_order": {"agree": 3, "disagree": 0}}, "PBEsol against r²SCAN": {"on_each_member's_sign": {"agree": 2, "disagree": 0, "too_close_to_tell": 1}, "on_each_pair's_order": {"agree": 3, "disagree": 0}, "mean_difference": 0.147, "mean_absolute_difference_as_percent_of_the_mean_size": 48.4, "mean_absolute_difference_in_changes_between_members_as_percent_of_their_mean_size": 46.0}, "RPBE against r²SCAN": {"on_each_member's_sign": {"agree": 2, "disagree": 0, "too_close_to_tell": 1}, "on_each_pair's_order": {"agree": 3, "disagree": 0}, "mean_difference": -0.0467, "mean_absolute_difference_as_percent_of_the_mean_size": 15.4, "mean_absolute_difference_in_changes_between_members_as_percent_of_their_mean_size": 14.0}}}, {"quantity": "the activation energy for carrying whole formula units through the bulk, in the direction where it's least, in eV", "methods_and_checks": ["Plane-wave DFT, on the structures of each member's meta-GGA, which began from a learned potential's search. PBEsol and RPBE are single points. An activation energy is the slope of the net transport's Arrhenius plot at 300 °C, with dilute defects in equilibrium, and includes their formation. In a compound a tracer's can be lower. This method missed its lab check. The main method differed from the measured values of 12 energies of vacancies' formation and migration by 12% on average; 5 elements' activation energies of self-diffusion by 3% on average; 5 elements' diffusion coefficients at high temperatures by a factor of 6.9 on average (all too low); 7 tracers' activation energies in compounds by 27% on average (5 too high); and 4 tracers' diffusion coefficients in compounds by a factor of 110 on average (all too low). Those are in Al, Co, Cu, Mo, MoSi2, Ni2Si, Ni3Al, NiAl, TiAl and W, and we found no firm value for Ru, Rh or Ir. Only the compounds' tracers were outside our limits. Compounds were taken as exactly stoichiometric, though a slight excess of one element can move their energies by more than these misses."], "members": [{"member": "0.2 at.% more Si", "note": "For the Pd vacancy: One of its main hops, in some method, has a prefactor that is about a hundredfold or more from our hops' median. We haven't tested whether the harmonic approximation holds there, so what it carries may be far off. For the Si antisite with a vacancy: The potential's search left paths untried or unsettled that might be lower. Its lowest form, or one on its route, disturbs atoms half a cell apart, and so feels its own image. A larger cell could change its energies by more than in our tests. From r²SCAN with 108 sites to r²SCAN with the 144 that are used, its barrier along c goes from 1.28 to 1.01 eV. That may come from the cell, or from a form or route that one search missed. For the Pd interstitial: One of its main hops, in some method, has a prefactor that is about a hundredfold or more from our hops' median. We haven't tested whether the harmonic approximation holds there, so what it carries may be far off. For the Si interstitial: The potential's search left paths untried or unsettled that might be lower in the basal plane. One of its main hops, in some method, has a prefactor that is about a hundredfold or more from our hops' median. We haven't tested whether the harmonic approximation holds there, so what it carries may be far off. The crystal distorts easily: one vacancy or antisite can shift half of the bulk cell's atoms by about 0.08 Å or more, so its defects' energies and entropies may depend on the cell more than most crystals' do. The perfect crystal is close to unstable: its cell's softest vibration, of 0.4 THz, goes to 0.8i THz when its lengths grow by 1%. So its harmonic entropies and prefactors, and the numbers of defects and rates that rest on them, may be off tenfold or more.", "r²SCAN": 1.43, "PBEsol": 1.63, "RPBE": 1.3}, {"member": "stoichiometric", "note": "For the Pd vacancy: One of its main hops, in some method, has a prefactor that is about a hundredfold or more from our hops' median. We haven't tested whether the harmonic approximation holds there, so what it carries may be far off. For the divacancy: The potential's search left paths untried or unsettled that might be lower in the basal plane. Its lowest form, or one on its route, disturbs atoms half a cell apart, and so feels its own image. A larger cell could change its energies by more than in our tests. No wider cell was run, for its cost. One of its main hops, in some method, has a prefactor that is about a hundredfold or more from our hops' median. We haven't tested whether the harmonic approximation holds there, so what it carries may be far off. For the Pd interstitial: One of its main hops, in some method, has a prefactor that is about a hundredfold or more from our hops' median. We haven't tested whether the harmonic approximation holds there, so what it carries may be far off. For the Si interstitial: The potential's search left paths untried or unsettled that might be lower in the basal plane. One of its main hops, in some method, has a prefactor that is about a hundredfold or more from our hops' median. We haven't tested whether the harmonic approximation holds there, so what it carries may be far off. The crystal distorts easily: one vacancy or antisite can shift half of the bulk cell's atoms by about 0.08 Å or more, so its defects' energies and entropies may depend on the cell more than most crystals' do. The perfect crystal is close to unstable: its cell's softest vibration, of 0.4 THz, goes to 0.8i THz when its lengths grow by 1%. So its harmonic entropies and prefactors, and the numbers of defects and rates that rest on them, may be off tenfold or more.", "r²SCAN": 1.68, "PBEsol": 1.99, "RPBE": 1.51}, {"member": "0.2 at.% more Pd", "note": "For the Si vacancy: The potential's search left paths untried or unsettled that might be lower in the basal plane. One of its main hops, in some method, has a prefactor that is about a hundredfold or more from our hops' median. We haven't tested whether the harmonic approximation holds there, so what it carries may be far off. For the Pd antisite with a vacancy: The potential's search left paths untried or unsettled that might be lower in the basal plane. From r²SCAN with 135 sites to r²SCAN with the 216 that are used, its barrier in the basal plane goes from 3.19 to 1.81 eV and its barrier along c goes from 3.23 to 0.33 eV. That may come from the cell, or from a form or route that one search missed. One of its main hops, in some method, has a prefactor that is about a hundredfold or more from our hops' median. We haven't tested whether the harmonic approximation holds there, so what it carries may be far off. For the Pd interstitial: One of its main hops, in some method, has a prefactor that is about a hundredfold or more from our hops' median. We haven't tested whether the harmonic approximation holds there, so what it carries may be far off. The crystal distorts easily: one vacancy or antisite can shift half of the bulk cell's atoms by about 0.08 Å or more, so its defects' energies and entropies may depend on the cell more than most crystals' do. The perfect crystal is close to unstable: its cell's softest vibration, of 0.4 THz, goes to 0.8i THz when its lengths grow by 1%. So its harmonic entropies and prefactors, and the numbers of defects and rates that rest on them, may be off tenfold or more.", "r²SCAN": 0.66, "PBEsol": 0.71, "RPBE": 0.54}], "agreement": {"margin": 0.05, "all methods": {"on_each_member's_sign": {"agree": 3, "disagree": 0}, "on_each_pair's_order": {"agree": 3, "disagree": 0}}, "PBEsol against r²SCAN": {"on_each_member's_sign": {"agree": 3, "disagree": 0}, "on_each_pair's_order": {"agree": 3, "disagree": 0}, "mean_difference": 0.187, "mean_absolute_difference_as_percent_of_the_mean_size": 14.9, "mean_absolute_difference_in_changes_between_members_as_percent_of_their_mean_size": 25.5}, "RPBE against r²SCAN": {"on_each_member's_sign": {"agree": 3, "disagree": 0}, "on_each_pair's_order": {"agree": 3, "disagree": 0}, "mean_difference": -0.14, "mean_absolute_difference_as_percent_of_the_mean_size": 11.1, "mean_absolute_difference_in_changes_between_members_as_percent_of_their_mean_size": 4.9}}}]}